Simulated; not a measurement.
{"formula": "Y6CdSi2S14", "space_group": "P3", "property": "Bader charges", "method": {"name": "r²SCAN, with Bader's analysis of the density", "program": "our DFT code", "known_error": "In our tests on over 100 crystals, our DFT code's and VASP's mean charges of an element differed by 0.01 e in the median, and by about 0.3 e at most, in perchlorates, where our DFT code's match a calculation with all the electrons."}, "notes": ["Sites are numbered by element in the order of the structure's list, and are given only where an element's atoms differ by 0.05 e or more.", "A Bader charge is not an oxidation state: in a salt it's usually smaller, and in an alloy it also counts how the atoms share the space.", "Our own script averages the atoms' charges, and gives any maximum of the density on a bond between two like atoms of a non-metal or metalloid to those atoms.", "The remaining notes are on the crystal's structure and ground state.", "The gap in r²SCAN is typically 20 to 30% too narrow, by our tests."], "values": {"mean_charges_e": {"Y": 2.06, "Cd": 0.91, "Si": 2.71, "S": -1.34}, "charges_of_unlike_sites_e": {"S1": -1.41, "S2": -1.41, "S3": -1.27, "S4": -1.37, "S5": -1.29, "S6": -1.37}, "mean_basin_volumes_Å3": {"Y": 14.6, "Cd": 15.2, "Si": 5.3, "S": 26.5}}, "structure": {"cell": {"a": 9.933, "c": 5.661}, "sites": [["Y", "3d", 0.1288, 0.3591, 0], ["Y", "3d", 0.3587, 0.23, 0.4947], ["Cd", "1a", 0, 0, 0.7685], ["Si", "1b", "1/3", "2/3", 0.4118], ["Si", "1c", "2/3", "1/3", 0.9045], ["S", "1b", "1/3", "2/3", 0.7819], ["S", "1c", "2/3", "1/3", 0.2754], ["S", "3d", 0.0954, 0.2593, 0.5288], ["S", "3d", 0.1084, 0.5855, 0.2614], ["S", "3d", 0.2585, 0.1653, 0.0225], ["S", "3d", 0.5226, 0.1081, 0.7561]], "relaxed_in": "r²SCAN", "starting_structure": "a guess, made by putting other elements into another crystal's structure, and relaxing or resizing it with learned potentials"}, "ground_state": {"method": "r²SCAN", "program": "our DFT code", "energy_above_hull_meV_per_atom": 10, "magnetic_order": "none"}, "run_times": {"this_property": ["Our DFT code, r²SCAN single point with Bader charges (23 atoms, 112 k-points): 15 s on 16 vCPUs (Intel Xeon)."]}}